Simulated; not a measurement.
{"formula": "Mg2Ir3Al9", "space_group": "Cmcm", "property": "orbital make-up of the electronic states", "method": {"name": "r²SCAN, with Löwdin's projections of the states", "program": "our DFT code", "known_error": "In our tests on 61 crystals, our DFT code and VASP agreed within 0.05 eV on a centre and 1 point on a share nine times in ten, but another choice of orbitals often changes a share by 10 to 60% of itself, and typically moves a centre by 0.1 eV, or by 0.3 for an early metal's d and 0.7 for a metal's p."}, "notes": ["Our DFT code projects the states on free atoms' orbitals, made orthogonal by Löwdin's method, and our own script averages over energy, so counts and shares are approximate.", "A shell's centre is the mean energy of the middle 80% of its filled states, over all its element's atoms, and its marks are the means around their 10% and 90% points. Its count includes its share of the bonds, so a formally empty shell has one too.", "Energies are from the Fermi level, and states are counted down to −12 eV, or −17 for Al 3p. A shell may have gaps between its marks, so its centre is a mean and needn't be a level. Weight in a distant band can pull a mark far out, and the centre too.", "Densities of states are of both spins, and are converged to about 5%, except beside narrow peaks and in dips. Those at the Fermi level are averaged over about 0.1 eV, so beside a steep edge they take in its tail.", "The rest of the states lies in shells that aren't named, such as most elements' outer s, or in no orbital, as between the atoms. Most metals' empty p shells aren't projected on, so their neighbours' counts and shares take in part of that weight.", "These states are calculated without spin–orbit coupling, which would split Ir 5d."], "values": {"filled_shells": {"Ir 5d": {"electrons_per_atom": 8.3, "centre_eV": -3.48, "lower_mark_eV": -5.4, "upper_mark_eV": -1.5}, "Al 3p": {"electrons_per_atom": 2.3, "centre_eV": -4.01, "lower_mark_eV": -8.1, "upper_mark_eV": -0.8}}, "states_at_the_fermi_level_per_eV_per_atom": 0.31, "mean_states_per_eV_per_atom_in_ranges_from_the_fermi_level": {"−1.5 to 0 eV": 0.39, "−0.3 to 0 eV": 0.29, "0 to 0.3 eV": 0.31, "0 to 1.5 eV": 0.23}, "shares_at_the_fermi_level_percent": {"Al 3p": 59, "Ir 5d": 20, "the rest": 21}, "states_at_the_fermi_level_per_eV_per_atom_of_its_element": {"Ir 5d": 0.28, "Al 3p": 0.28}}, "structure": {"cell": {"a": 12.791, "b": 7.471, "c": 9.411}, "sites": [["Mg", "8g", 0.1626, 0.1608, 0.25], ["Ir", "4a", 0, 0, 0], ["Ir", "8e", 0.3267, 0, 0], ["Al", "4c", 0, 0.873, 0.25], ["Al", "8f", 0, 0.3335, 0.0597], ["Al", "8g", 0.108, 0.553, 0.25], ["Al", "16h", 0.1665, 0.1692, 0.5721]], "relaxed_in": "r²SCAN", "starting_structure": "a guess, made by putting other elements into another crystal's structure, and relaxing or resizing it with learned potentials"}, "ground_state": {"method": "r²SCAN", "program": "our DFT code", "energy_above_hull_meV_per_atom": 30, "magnetic_order": "none"}, "notes_on_the_results": {"notes": ["Within 1.5 eV of the Fermi level the density of states, per eV and atom and averaged over about 0.1 eV, is highest (0.50) at −0.80 eV. Within 1.5 eV of the Fermi level it is lowest (0.17) at +0.85 eV."]}, "run_times": {"this_property": ["Our DFT code, r²SCAN single point with density of states (28 atoms, 144 k-points, 700-point k-mesh for the density of states): 45 s on 16 vCPUs (AMD EPYC)."]}}